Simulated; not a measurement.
{"formula": "Al2(AsO4)(OH)3", "space_group": "C2/m", "property": "effective masses", "method": {"name": "r²SCAN without spin–orbit coupling or phonons, as the bare bands' conductivity masses, averaged over each edge's carriers at 300 K", "program": "The DFT code and BoltzTraP2 26.3.1", "known_error": "We have no test on bands as narrow as its holes', whose masses depend strongly on the functional, and whose real carriers often hop as small polarons, while in our tests the electrons' masses of 12 semiconductors were 8% off HSE06's."}, "notes": ["A carrier's mass is the harmonic mean over directions.", "The distance to the next band is the least at one k-point, among the states within 0.1 eV of the edge.", "The remaining notes are on the crystal's structure and ground state.", "The gap in r²SCAN is typically 20 to 30% too narrow, by our tests."], "structure": {"cell": {"a": 13.493, "b": 8.218, "c": 5.179, "beta": 112.55}, "sites": [["Al", "4g", 0, 0.1937, 0], ["Al", "4i", 0.1814, 0, 0.9687], ["H", "4i", 0.1294, 0, 0.3899], ["H", "8j", 0.0997, 0.2428, 0.6809], ["As", "4i", 0.3485, 0, 0.6196], ["O", "4i", 0.0857, 0, 0.1896], ["O", "4i", 0.241, 0, 0.7081], ["O", "4i", 0.3013, 0, 0.2678], ["O", "8j", 0.0781, 0.3307, 0.2883], ["O", "8j", 0.1019, 0.1781, 0.8387]], "relaxed_in": "r²SCAN", "starting_structure": "a guess, made by putting other elements into another crystal's structure, and relaxing or resizing it with learned potentials"}, "values": {"electron_mass_mₑ": 0.53, "electron_masses_by_direction_mₑ": {"at 5° from a": 0.51, "along b": 0.54, "at 5° from the normal to the ab plane": 0.55}, "electron_density_of_states_mass_mₑ": 0.52, "effective_density_of_conduction_states_at_300_K_per_cm3": 9.5e+18, "conduction_bottom_at": "Γ", "distance_to_the_next_conduction_band_eV": 1.31, "hole_mass_mₑ": 3.5, "hole_masses_by_direction_mₑ": {"along b": 1.8, "at 15° from a": 3.8, "at 15° from the normal to the ab plane": 21}, "hole_density_of_states_mass_mₑ": 5.5, "effective_density_of_valence_states_at_300_K_per_cm3": 3.3e+20, "valence_top_at": "Γ", "distance_to_the_next_valence_band_eV": 0.01}, "ground_state": {"method": "r²SCAN", "program": "dft", "energy_above_hull_meV_per_atom": 0, "magnetic_order": "none"}, "run_times": {"this_property": ["r²SCAN single point with band energies, 5 runs (26 atoms, 36 k-points): from 16 s (bands at 148 k-points) to 68 s (bands at 288 k-points) on 16 vCPUs (Intel Xeon), summing to 2.7 min.", "BoltzTraP2, band interpolation and Boltzmann transport (26 atoms, 6 bands, 469 irreducible k-points): 9 s on 4 vCPUs (Intel Xeon).", "Together these used 44 vCPU-minutes."]}}